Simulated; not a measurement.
{"formula": "Hf3Ni8Ga", "space_group": "R3m", "property": "Bader charges", "method": {"name": "r²SCAN, with Bader's analysis of the density", "program": "our DFT code", "known_error": "In our tests on over 100 crystals, our DFT code's and VASP's mean charges of an element differed by 0.01 e in the median, and by about 0.3 e at most, in perchlorates, where our DFT code's match a calculation with all the electrons."}, "notes": ["Sites are numbered by element in the order of the structure's list, and are given only where an element's atoms differ by 0.05 e or more.", "A Bader charge is not an oxidation state: in a salt it's usually smaller, and in an alloy it also counts how the atoms share the space.", "Our own script averages the atoms' charges, and gives any maximum of the density on a bond between two like atoms of a non-metal or metalloid to those atoms.", "Electrons between the atoms, as in an electride, count as an atom's unless the density has a maximum there.", "The values leave out spin–orbit coupling."], "caution": "The crystal's structure or ground state is in some doubt; see the notes after the results.", "values": {"mean_charges_e": {"Hf": 1.55, "Ni": -0.58, "Ga": 0.01}, "charges_of_unlike_sites_e": {"Hf1": 1.59, "Hf2": 1.51, "Hf3": 1.55, "Ni1": -0.47, "Ni2": -0.65, "Ni3": -0.62, "Ni4": -0.56}, "mean_basin_volumes_Å3": {"Hf": 13.3, "Ni": 12.8, "Ga": 14.6}}, "structure": {"cell": {"a": 4.802, "c": 23.527}, "sites": [["Hf", "3a", 0, 0, 0], ["Hf", "3a", 0, 0, 0.1273], ["Hf", "3a", 0, 0, 0.5137], ["Ni", "3a", 0, 0, 0.3174], ["Ni", "3a", 0, 0, 0.8182], ["Ni", "9b", 0.1656, 0.8344, 0.4021], ["Ni", "9b", 0.1684, 0.8316, 0.9009], ["Ga", "3a", 0, 0, 0.6386]], "relaxed_in": "r²SCAN", "starting_structure": "a guess, made by putting other elements into a known structure and scaling its cell"}, "ground_state": {"method": "r²SCAN", "program": "our DFT code", "energy_above_hull_meV_per_atom": 75, "magnetic_order": "ferromagnetic", "kind_of_order_is_decided_in_this_method": false}, "notes_on_the_results": {"notes": ["The remaining notes are on the crystal's structure and ground state.", "The magnetic order is undecided, since the lowest states are too close to rank with confidence. DFT often gives a metal weak moments that the real one lacks, so this one's may not be real."]}, "run_times": {"this_property": ["Our DFT code, r²SCAN single point with Bader charges (12 atoms, 500 k-points, spin-polarised): 4.0 min on 16 vCPUs (Intel Xeon)."]}}